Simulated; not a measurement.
{"formula": "In3AlSb4", "space_group": "I-42m", "property": "effective masses", "method": {"name": "r²SCAN+rVV10 without spin–orbit coupling or phonons, as the bare bands' conductivity masses, averaged over each edge's carriers at 300 K", "program": "The DFT code and BoltzTraP2 26.3.1", "known_error": "In our tests against HSE06 with spin–orbit coupling, r²SCAN's mean masses were 8% off for the electrons of 12 semiconductors and 13% off for the holes of nine, which were mostly too light."}, "notes": ["A carrier's mass is the harmonic mean over directions.", "The distance to the next band is the least at one k-point, among the states within 0.1 eV of the edge.", "Spin–orbit coupling on its heavy atoms can change the masses markedly.", "Spin–orbit coupling splits a degenerate valence top, and can make the holes' density-of-states mass lighter.", "The remaining notes are on the crystal's structure and ground state.", "Without spin–orbit coupling, a narrow gap in r²SCAN+rVV10 of a compound of Sb, Te, Hg or Tl can be too wide as well as too narrow.", "With spin–orbit coupling a gap in r²SCAN+rVV10 is usually too narrow, so it needn't be nearer the real one than the gap without."], "values": {"electron_mass_mₑ": 0.045, "electron_masses_by_direction_mₑ": {"in the ab plane": 0.044, "along c": 0.049}, "electron_density_of_states_mass_mₑ": 0.041, "effective_density_of_conduction_states_at_300_K_per_cm3": 2.1e+17, "conduction_bottom_at": "Γ", "distance_to_the_next_conduction_band_eV": 0.8, "hole_mass_mₑ": 0.34, "hole_masses_by_direction_mₑ": {"in the ab plane": 0.35, "along c": 0.34}, "hole_density_of_states_mass_mₑ": 0.91, "effective_density_of_valence_states_at_300_K_per_cm3": 2.2e+19, "valence_top_at": "Γ", "distance_to_the_next_valence_band_eV": 0.0}, "structure": {"cell": {"a": 6.427, "c": 12.842}, "sites": [["In", "2a", 0, 0, 0], ["In", "4d", 0, 0.5, 0.25], ["Al", "2b", 0, 0, 0.5], ["Sb", "8i", 0.2395, 0.2395, 0.3793]], "relaxed_in": "r²SCAN+rVV10", "starting_structure": "a guess, made by putting other elements into another crystal's structure, and relaxing or resizing it with learned potentials"}, "ground_state": {"method": "r²SCAN+rVV10", "program": "dft", "energy_above_hull_meV_per_atom": 1, "magnetic_order": "none"}, "notes_on_the_results": {"notes": ["Two bands meet at the valence top."]}, "run_times": {"this_property": ["r²SCAN+rVV10 single point with band energies (8 atoms, 5×5×5 k-mesh, bands at 27 k-points): 22 s on 4 vCPUs (AMD EPYC).", "r²SCAN+rVV10 single point with band energies, 5 runs (8 atoms, 5×5×5 k-mesh): from 14 s (bands at 124 k-points) to 26 s (bands at 320 k-points) on 16 vCPUs (AMD EPYC), summing to 1.8 min.", "BoltzTraP2, band interpolation and Boltzmann transport (8 atoms, 5 bands, 627 irreducible k-points): 16 s on 4 vCPUs (AMD EPYC).", "Together these used 31 vCPU-minutes."]}}